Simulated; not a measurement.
{"formula": "BaPd2Bi2", "space_group": "P4/nmm", "property": "orbital make-up of the electronic states", "method": {"name": "r²SCAN+rVV10, with Löwdin's projections of the states", "program": "our DFT code", "known_error": "In our tests on 61 crystals, our DFT code and VASP agreed within 0.05 eV on a centre and 1 point on a share nine times in ten, but another choice of orbitals often changes a share by 10 to 60% of itself, and typically moves a centre by 0.1 eV, or by 0.3 for an early metal's d and 0.7 for a metal's p."}, "notes": ["Our DFT code projects the states on free atoms' orbitals, made orthogonal by Löwdin's method, and our own script averages over energy, so counts and shares are approximate.", "A shell's centre is the mean energy of the middle 80% of its filled states, over all its element's atoms, and its marks are the means around their 10% and 90% points. Its count includes its share of the bonds, so a formally empty shell has one too.", "Energies are from the Fermi level, and states are counted down to −12 eV, or −17 for Ba 5p, Bi 6s and Bi 6p. A shell may have gaps between its marks, so its centre is a mean and needn't be a level. Weight in a distant band can pull a mark far out, and the centre too.", "Densities of states are of both spins, and are converged to about 5%, except beside narrow peaks and in dips. Those at the Fermi level are averaged over about 0.1 eV, so beside a steep edge they take in its tail.", "The rest of the states lies in shells that aren't named, such as most elements' outer s, or in no orbital, as between the atoms. Most metals' empty p shells aren't projected on, so their neighbours' counts and shares take in part of that weight.", "The empty d shell of Ba is projected on for the shares, and not for the counts.", "The d shell of Ba is wide enough to take in part of the neighbours' states, so its weight at the Fermi level can be too high.", "These states are calculated without spin–orbit coupling, which would split Ba 5p and Bi 6p."], "structure": {"origin_choice": 2, "cell": {"a": 4.89, "c": 10.898}, "sites": [["Ba", "2c", 0.25, 0.25, 0.2411], ["Pd", "2a", 0.75, 0.25, 0], ["Pd", "2c", 0.25, 0.25, 0.6254], ["Bi", "2b", 0.75, 0.25, 0.5], ["Bi", "2c", 0.25, 0.25, 0.8781]], "relaxed_in": "r²SCAN+rVV10", "starting_structure": "a guess, made by putting other elements into another crystal's structure, and relaxing or resizing it with learned potentials"}, "values": {"filled_shells": {"Ba 5p": {"electrons_per_atom": 6.0, "centre_eV": -13.66, "lower_mark_eV": -13.8, "upper_mark_eV": -13.0}, "Pd 4d": {"electrons_per_atom": 9.4, "centre_eV": -2.92, "lower_mark_eV": -4.1, "upper_mark_eV": -1.6}, "Bi 6s": {"electrons_per_atom": 1.8, "centre_eV": -11.1, "lower_mark_eV": -12.2, "upper_mark_eV": -6.0}, "Bi 6p": {"electrons_per_atom": 3.6, "centre_eV": -2.87, "lower_mark_eV": -5.0, "upper_mark_eV": -0.5}}, "states_at_the_fermi_level_per_eV_per_atom": 0.53, "mean_states_per_eV_per_atom_in_ranges_from_the_fermi_level": {"−1.5 to 0 eV": 0.61, "−0.3 to 0 eV": 0.54, "0 to 0.3 eV": 0.47, "0 to 1.5 eV": 0.36}, "shares_at_the_fermi_level_percent": {"Bi 6p": 46, "Pd 4d": 25, "Ba 5d": 19, "Bi 6s": 3, "the rest": 7}, "states_at_the_fermi_level_per_eV_per_atom_of_its_element": {"Ba 5d": 0.5, "Pd 4d": 0.34, "Bi 6s": 0.045, "Bi 6p": 0.61}}, "ground_state": {"method": "r²SCAN+rVV10", "program": "our DFT code", "energy_above_hull_meV_per_atom": 0, "magnetic_order": "none"}, "notes_on_the_results": {"notes": ["Within 1.5 eV of the Fermi level the density of states, per eV and atom and averaged over about 0.1 eV, is highest (0.81) at −1.20 eV. Within 1.5 eV of the Fermi level it is lowest (0.20) at the upper end of that range."]}, "run_times": {"this_property": ["Our DFT code, r²SCAN+rVV10 single point with density of states, 2 runs (10 atoms, 196 k-points, 1,176-point k-mesh for the density of states): 22 to 26 s each on 16 vCPUs (AMD EPYC).", "Of these, the runs added for the analysis of the shells (methods run: r²SCAN+rVV10) used 5.9 vCPU-minutes.", "Of these, the runs added for the analysis of the Fermi level (methods run: r²SCAN+rVV10) used 6.9 vCPU-minutes.", "A calculation may also rest on runs that weren't added for it."]}}